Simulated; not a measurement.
{"title": "The binding of N–O pairs in CuAl₂", "host": {"structure": "the θ phase", "space_group": "I4/mcm (140)", "sites_in_the_supercell": 96, "its_shortest_side_Å": 12.0}, "method": "Plane-wave PAW DFT in VASP 6.6.1, at 0 K and with no zero-point energy, in one periodic supercell of the ideal crystal. The learned potential PET-MAD proposed starts, and r²SCAN relaxed them. PBEsol and RPBE are single points on those structures, scaled to each one's own volume, and might themselves prefer others. All three share r²SCAN's corrections for a denser k-mesh and for elastic images. Relaxations were at a fixed lattice, at 420 eV on a 2×2×2 shifted mesh. The pairs' began shaken, and any symmetry that they nearly ended with was then made exact. The guests' values are from final single points at 500 eV, on a 4×4×4 shifted mesh, with Gaussian smearing of 0.2 eV extrapolated to none. The denser mesh is 6×6×6 shifted, with r²SCAN's density held, so VASP warns of its stress and forces, which aren't used. The ratios of the host's axes are r²SCAN's in our DFT code, another code. The potential relaxed 35 placings of the pair, and r²SCAN 3 of those: the nearest few, and the potential's lowest. So a lower form, or a bound one further apart, can have been missed. Sites are compared without the correction for images, in the limit where the host is rich in Al, and another composition can favour another site. No run with a guest had spin.", "definitions": "A binding energy is the total energy of the two lone guests' cells, less that of the pair's cell and the perfect one, so it's positive where they attract. It's corrected for each cell's elastic energy with its periodic images, by point dipoles in an anisotropic continuum, from r²SCAN's stresses and stiffness in all three methods. Each guest is on the site that r²SCAN found lowest for it alone, of those listed as tried, and may shift in a pair. Only the lowest place of each sort is given, and another, such as a second kind of void, can lie within 0.03 eV. The host lacks only the atoms that the guests replace. No further vacancy, antisite or third guest takes part, and nothing precipitates, though any of those may lie far lower. Spins are collinear, with no spin–orbit coupling. A relaxation volume is that by which the free crystal would swell, and a moment is that in the atom's own sphere. A guest's neighbours are the host's atoms up to 0.35 Å beyond its nearest. A lone guest's offset of under 0.1 Å from its site may only be left from a shaken start.", "lab_check": "Pairs in compounds haven't been checked against measurements.", "known_errors": "The cell's size is probably the largest error. Going from 108 to 256 atoms moved r²SCAN's binding energy of the closest pair by 0.004 eV (2%) for Al–Al in Cu and 0.005 (10%) for Cu–Cu in Al, but by 0.08 (48%) for Ti–O in Al, whose greatest fell by 0.06 (60%). So one of under about 0.1 eV may be the cell's, even where the methods agree. Relaxing at the coarser settings can leave 0.02 eV, which is 20% of a weak binding of 0.1 eV. In five cases, denser meshes moved r²SCAN's by up to 0.024 eV (at most 14% of a case's largest), and the other two methods', with the shared correction, by up to 0.04 (at most 42%). In two, a higher cutoff with harder datasets moved them by up to 0.008 eV (5%). Those tests moved a lone guest's relaxation volume by up to 1.3 Å³ (20%). A harder search with the same potential, from another seed, found no lower pair in 6 of 6 cases. All these tests were in Al or Cu, but for one of the self-consistent mesh in Mo. Halving the smearing moves a binding energy by 0.005 eV on average (5% of a weak one), and by up to 0.025. No second code has repeated these values.", "host's_volume_per_atom_Å³": {"r²SCAN": 14.35, "PBEsol": 14.46, "RPBE": 15.27}, "lone_guests_in_r²SCAN": {"N": {"site": "between the sites", "other_sites_tried_eV_above_it": {"between the sites, 3.0 Å from a vacancy of Al": 1.09, "between the sites, 2.8 Å from a vacancy of Cu": 0.42}, "neighbours_Å": "4 Al at 1.89", "Bader_charge": -2.41, "relaxation_volume_Å³": 6.1, "principal_elastic_dipoles_eV": [0.7, 6.4, 6.4]}, "O": {"site": "between the sites", "other_sites_tried_eV_above_it": {"off-centre in a vacancy of Al": 1.06, "between the sites, 2.9 Å from a vacancy of Cu": 0.55}, "neighbours_Å": "4 Al at 1.92", "Bader_charge": -1.82, "relaxation_volume_Å³": 5.4, "principal_elastic_dipoles_eV": [0.9, 5.5, 5.5]}}, "pairs": [{"distance_Å": 2.65, "binding_energy_eV": {"r²SCAN": 0.15, "PBEsol": 0.18, "RPBE": 0.196}, "of_which_the_corrections_eV": {"for_images": 0.014, "to_the_densest_mesh": 0.048}, "r²SCAN": {"shared_neighbours": 2, "change_in_relaxation_volume_Å³": -0.3, "host's_largest_move_Å": 0.22, "N": {"neighbours_Å": "2 Al at 1.87, 2 Al at 1.91", "Bader_charge": -2.37}, "O": {"neighbours_Å": "2 Al at 1.85, 2 Al at 1.96", "Bader_charge": -1.8}}}, {"distance_Å": 4.42, "binding_energy_eV": {"r²SCAN": -0.071, "PBEsol": -0.04, "RPBE": -0.047}, "of_which_the_corrections_eV": {"for_images": 0.038, "to_the_densest_mesh": -0.003}, "r²SCAN": {"shared_neighbours": 0, "change_in_relaxation_volume_Å³": 0.1, "host's_largest_move_Å": 0.3, "N": {"neighbours_Å": "1 Al at 1.88, 3 Al at 1.89", "Bader_charge": -2.41}, "O": {"neighbours_Å": "1 Al at 1.90, 3 Al at 1.92", "Bader_charge": -1.83}}}, {"distance_Å": 4.93, "binding_energy_eV": {"r²SCAN": -0.041, "PBEsol": -0.016, "RPBE": -0.014}, "of_which_the_corrections_eV": {"for_images": 0.02, "to_the_densest_mesh": 0.016}, "r²SCAN": {"shared_neighbours": 0, "change_in_relaxation_volume_Å³": 0.6, "host's_largest_move_Å": 0.22, "N": {"neighbours_Å": "1 Al at 1.86, 3 Al at 1.89", "Bader_charge": -2.42}, "O": {"neighbours_Å": "4 Al at 1.92", "Bader_charge": -1.83}}}], "greatest_binding_energy_of_these_eV": {"r²SCAN": 0.15, "PBEsol": 0.18, "RPBE": 0.196}, "the_methods'_agreement": {"the_closest_form": "attracts in r²SCAN, PBEsol and RPBE", "each_method's_lowest_form": "attracts in r²SCAN, PBEsol and RPBE", "methods_that_prefer_another_form_than_r²SCAN's_by_over_0.02_eV": "none"}, "pairing_constant": {"about": "The number of pairs over the product of the lone guests' numbers, all three counted per host atom, in a dilute solution at equilibrium. It's summed over the listed forms that bind, each by its number of orientations, and has no vibrational or magnetic entropy, so it's good only to an order of magnitude at best. It's less sure where a lone guest rattles on its site, as F does in Cu, whose 24 orientations could as well count as one. The guests may not move fast enough to reach it.", "log10_at_100_°C": {"r²SCAN": 2.8, "PBEsol": 3.2, "RPBE": 3.4}, "log10_at_400_°C": {"r²SCAN": 1.9, "PBEsol": 2.1, "RPBE": 2.2}}, "atoms_near_r²SCAN's_lowest_pair_Å": "N 0.00 0.00 0.00; O 0.00 0.00 -2.65; Al -1.11 1.11 -3.64; Al 1.11 -1.11 -3.64; Al 1.06 -1.06 1.12; Al -1.06 1.06 1.12; Al 1.00 1.00 -1.29; Al -1.00 -1.00 -1.29; Cu -3.05 0.00 -2.45; Cu 3.05 0.00 -2.45; Cu 0.00 -3.05 -2.45; Cu 0.00 3.05 -2.45; Cu 3.07 0.00 -0.07; Cu 0.00 -3.07 -0.07; Cu 0.00 3.07 -0.07; Cu -3.07 0.00 -0.07; Al -2.12 -2.12 -3.68; Al 2.12 2.12 -3.68; Al 2.13 2.13 1.17; Al -2.13 -2.13 1.17; Al 2.17 -2.17 -1.28; Al -2.17 2.17 -1.28", "run_times": ["a reference's energy against its size, by r²SCAN in VASP, 3 runs (4 to 6 atoms): 88 to 1,612 s each on 32 vCPUs (AMD EPYC).", "a reference's energy against its size, by PBEsol in VASP (6 atoms): 805 s on 32 vCPUs (AMD EPYC).", "a reference's energy against its size, by RPBE in VASP (6 atoms): 822 s on 32 vCPUs (AMD EPYC).", "a relaxation by r²SCAN at the quick settings, in VASP, 20 runs (96 to 98 atoms): 474 to 8,169 s each on 32 vCPUs (AMD EPYC, Intel Xeon).", "the strained host, for its stiffness, by r²SCAN in VASP, 6 runs (6 atoms): 891 to 1,284 s each on 32 vCPUs (AMD EPYC).", "tests of the perfect cell for a distortion and a moment, by r²SCAN in VASP (96 atoms): 3,405 s on 32 vCPUs (Intel Xeon).", "a single point by r²SCAN at the final settings, and on a denser mesh with its density held, in VASP, 11 runs (96 to 98 atoms): 1,790 to 13,402 s each on 32 vCPUs (AMD EPYC, Intel Xeon).", "a search with the learned potential PET-MAD, 13 runs: 45 to 240 s each on 8 vCPUs (AMD EPYC, Intel Xeon).", "a single point by PBEsol at the final settings, in VASP, 6 runs (96 to 98 atoms): 481 to 1,744 s each on 32 vCPUs (AMD EPYC, Intel Xeon).", "a single point by RPBE at the final settings, in VASP, 6 runs (96 to 98 atoms): 646 to 2,878 s each on 32 vCPUs (AMD EPYC, Intel Xeon)."]}